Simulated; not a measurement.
{"series": "Thermal ALD from Mo(PF3)6 and SiH4 and then H2", "what_changes": "the film or its face", "about": "These values are gathered from the members' own records, and the series may have further members that aren't given here. A pair of members is compared in the methods that have both. The methods disagree on it if two put it in opposite orders, each by more than any stated margin, and it's otherwise too close to tell if one is within that margin. Signs are counted likewise. A percentage is null where the mean size is within the margin. Agreement between methods doesn't show that they're right.", "quantities": [{"quantity": "the width of the film's window of self-limited growth up to 400 °C, in K (25 for each temperature in it)", "methods_and_checks": ["Our own mean-field simulations of thermal ALD on one face of the film, every 25 °C from 50 to 650 °C, with rate constants from plane-wave DFT: rev-vdW-DF2's structures and vibrations, and each functional's single points. Doses are 10 Pa of the precursor for 2 s and 100 Pa of each co-reactant for 10 s. optB88-vdW is close kin to rev-vdW-DF2, and RPBE has no dispersion, which can give a molecule a false barrier to landing. The model has only the film's own surface and buries free carbon only where a quantity says so, so it can miss the decomposition that ends a real window. It assumes that by-products never return, so that an uphill cycle can run, that a dose of Si or B limits itself, and that just one layer of a compound film can react in a cycle, and mixes freely. It also assumes that H and a co-reactant's own species don't crowd the precursor's, though in DFT's layers they do. Many windows rest on that, so a note gives rev-vdW-DF2's value with shared crowding where it differs. Each cycle has its own list of steps, whose choice can change a carbon-bearing precursor's growth hundreds of times, and decide whether there is any. A full layer can jam, since a step's products need their whole size in it, which can give a false lack of growth. Growth can be very sensitive to those sizes: making one residue 7% smaller cut one cycle's a hundredfold, and giving fragments that differ only in H their own sizes, in place of one, moved some onsets by over 200 K, in several functionals alike. Growth counts as the film's where it's near its composition, the precursor doesn't go on depositing with its residues, and no one foreign solid stays favoured, with over one atom a nm² of its foreign elements on the face, through all the doses (in unlimited growth, the precursor's) of the last cycle, or of most of the last ones where they swing. One usually is after some dose, so a real film may be impure. Growth doesn't count as self-limited where a longer dose of the precursor, or of a co-reactant with Al or Zn, was found to raise the deposit steeply, to several layers. All four functionals put every checked deposition from a halide, a carbonyl or RuO4 too far uphill, by about half of its enthalpy's mean size, so a lack of growth, or etching, may be false even where they agree. This model missed our pass mark against published processes (70% of each outcome right, and temperatures within 50 K, better than guessing their median and 75% in order). So did an earlier version, whose cases guided its changes. It ran at its own doses, on flat faces, and is fitted to no case, but wasn't built blind to any. Growth counted, self-limited or not, at any temperature that the paper tried, unless one foreign solid stayed favoured. The figures are rev-vdW-DF2's. Its new cases are too few for a pass. Of 6 processes that grew the metal, it grew it in 3, but all of those are just old cases with one more dose. In 6 that grew an oxide or a nitride, it grew no metal, but nothing else either. For 7 precursors, its temperatures of decomposition were a mean 219 K from the published ones (42% of the absolute temperature; +162 K with its sign), or 120 K (23%; +40 K) if their carbon can become graphite, against 85 K for guessing their median. Many of the published ones are only upper bounds, and one is disputed. On the old cases, which are no test of the changes, it grew the metal in 19 of the 24 that did (RPBE in 4, and rev-vdW-DF2 in 2 if every adsorbate crowds every other), and wrongly in 3 of the 11 that didn't. It was off by 78 K (16%; +58 K) in 18 lowest reported temperatures of growth, against 47 K for guessing, and by 267 K (50%; +255 K) in 8 of decomposition, or 126 K (24%; +37 K) with graphite, against 86 K. Temperatures outside 50 to 650 °C count as those ends, and without graphite 9 of the 15 precursors didn't decompose below 650 °C. Most of the processes that grew the metal burn the ligands of Ru, Rh or Ir, and none confirms the model's growth from a chloride, or of a silicide or an aluminide. The model also missed our pass mark on published processes for Co, Cu, Ni, Pt, W and four nitrides, with no silicide or aluminide among them. They were listed beforehand, but the model was then changed after runs on closely related cycles, and a few weren't calculated. In rev-vdW-DF2 it grew the metal in 13 of 15 that did (7 if every adsorbate crowds every other, and 4 in RPBE), though two of those were only a Cu precursor's own decomposition. The count stayed at 13 until more of nitrogen's steps were added, which made it 14, but that came after these results had been seen, so the gain is no test. It grew the metal in just 2 of 12 more that had been set aside as poorer tests. It grew a conducting nitride in 2 of 10 that did, and only from 450 °C. Of 28 that gave an oxide, another nitride or nothing, it wrongly grew the conductor in 11 (4 with that crowding), and nothing in 14. With O₂ or O₃ as the only co-reactant, all 12 processes of Co, Cu, Ni and W really gave oxides, but it gave the metal in 7. It was off by a mean 122 K (23% of the absolute temperature; +89 K with its sign) in 11 lowest reported temperatures of growth, most of all on the nitrides, against 79 K for guessing their median. In 11 temperatures of decomposition, many only bounds and none on Cu or Ni, it was off by 264 K (51%; +264 K), or 135 K (26%; +84 K) with graphite, against 66 K. Those figures count as 650 °C the 2 that didn't grow below that, and the 7 that didn't decompose (1 with graphite)."], "members": [{"member": "Mo₃Si(110)", "rev-vdW-DF2": 0.0, "r²SCAN+rVV10": 0.0, "optB88-vdW": 0.0, "RPBE": 0.0}, {"member": "hexagonal MoSi₂(10-11)", "rev-vdW-DF2": 0.0, "r²SCAN+rVV10": 0.0, "optB88-vdW": 0.0, "RPBE": 0.0}, {"member": "tetragonal MoSi₂(110)", "rev-vdW-DF2": 0.0, "r²SCAN+rVV10": 0.0, "optB88-vdW": 0.0, "RPBE": 0.0}, {"member": "tetragonal MoSi₂(112)", "note": "Near or below the simulated amounts of Si*, DFT's layers rebuild the face or react, so their saturation is unsure, and a real face may go on reacting.", "rev-vdW-DF2": 0.0, "r²SCAN+rVV10": 0.0, "optB88-vdW": 0.0, "RPBE": 0.0}], "agreement": {"margin": 25.0, "all methods but RPBE": {"on_each_member's_sign": {"agree": 0, "disagree": 0, "too_close_to_tell": 4}, "on_each_pair's_order": {"agree": 0, "disagree": 0, "too_close_to_tell": 6}}, "all methods": {"on_each_member's_sign": {"agree": 0, "disagree": 0, "too_close_to_tell": 4}, "on_each_pair's_order": {"agree": 0, "disagree": 0, "too_close_to_tell": 6}}, "r²SCAN+rVV10 against rev-vdW-DF2": {"on_each_member's_sign": {"agree": 0, "disagree": 0, "too_close_to_tell": 4}, "on_each_pair's_order": {"agree": 0, "disagree": 0, "too_close_to_tell": 6}, "mean_difference": 0.0, "mean_absolute_difference_as_percent_of_the_mean_size": null, "mean_absolute_difference_in_changes_between_members_as_percent_of_their_mean_size": null}, "optB88-vdW against rev-vdW-DF2": {"on_each_member's_sign": {"agree": 0, "disagree": 0, "too_close_to_tell": 4}, "on_each_pair's_order": {"agree": 0, "disagree": 0, "too_close_to_tell": 6}, "mean_difference": 0.0, "mean_absolute_difference_as_percent_of_the_mean_size": null, "mean_absolute_difference_in_changes_between_members_as_percent_of_their_mean_size": null}, "RPBE against rev-vdW-DF2": {"on_each_member's_sign": {"agree": 0, "disagree": 0, "too_close_to_tell": 4}, "on_each_pair's_order": {"agree": 0, "disagree": 0, "too_close_to_tell": 6}, "mean_difference": 0.0, "mean_absolute_difference_as_percent_of_the_mean_size": null, "mean_absolute_difference_in_changes_between_members_as_percent_of_their_mean_size": null}}}]}